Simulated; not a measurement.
{"formula": "Fr2SiP2", "space_group": "Ibam", "property": "band gap", "method": {"name": "HSE06, without phonons or spin–orbit coupling, but for the values that name the coupling", "program": "dft", "known_error": "In our tests on 150 semiconductors to which it gave 1 to 4 eV, HSE06 missed the measured gap by 0.3 eV on average, and was up to about 1 eV too narrow in ionic ones."}, "notes": ["HSE06's band edges were sought on its k-mesh, at points where the ground state's bands lie at or near their edges, and where its own levels pointed to a narrower gap. So a place that symmetry doesn't fix is usually taken from those bands, and is only rough.", "The change that spin–orbit coupling makes to the gap is from HSE06 made self-consistent with it.", "Coordinates of k are in the reciprocal axes of the conventional cell.", "The remaining notes are on the crystal's structure and ground state.", "Nearly all the compounds of Fr from which the hull is built are copies of like elements' compounds, so a missing competing phase is likelier than usual."], "values": {"band_gap_eV": 1.8, "gap_type": "indirect", "valence_top_at": "zone-boundary point k = (0, 1, 0)", "conduction_bottom_at": "near k = (0, 0.09, 0.44)", "least_direct_gap_eV": 2.27, "least_direct_gap_at": "Γ", "band_gap_with_spin_orbit_eV": 1.81, "least_direct_gap_with_spin_orbit_eV": 2.27}, "structure": {"cell": {"a": 7.574, "b": 14.443, "c": 6.204}, "sites": [["Fr", "8j", 0.1664, 0.3492, 0], ["Si", "4a", 0, 0, 0.25], ["P", "8j", 0.1505, 0.0849, 0]], "relaxed_in": "r²SCAN+rVV10", "starting_structure": "a guess, made by putting other elements into another crystal's structure, with its cell estimated from like compounds, by learned potentials and a fit to DFT's volumes"}, "ground_state": {"method": "r²SCAN+rVV10", "program": "dft", "energy_above_hull_meV_per_atom": 0, "band_gap_eV": 1.4, "band_gap_with_spin_orbit_eV": 1.41, "magnetic_order": "none"}, "run_times": {"this_property": ["HSE06 single point with band energies (10 atoms, 48 k-points, bands at 6 k-points): 27 s on 32 vCPUs (Intel Xeon).", "HSE06 single point with band energies (10 atoms, 16 k-points, bands at 1 k-point): 10 s on 16 vCPUs (Intel Xeon).", "HSE06+SOC single point with band energies (10 atoms, 16 k-points, bands at 1 k-point): 8.5 min on 32 vCPUs (Intel Xeon).", "Together these used 4.8 vCPU-hours."]}}